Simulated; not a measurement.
{"series": "The size of S on a site of C in crystals with a gap, at the charge +2", "what_changes": "the host", "about": "These values are gathered from the members' own records, and the series may have further members that aren't given here. A pair of members is compared in the methods that have both. The methods disagree on it if two put it in opposite orders, each by more than any stated margin, and it's otherwise too close to tell if one is within that margin. Signs are counted likewise. A percentage is null where the mean size is within the margin. Agreement between methods doesn't show that they're right.", "quantities": [{"quantity": "the relaxation volume with the Fermi level tied to the conduction band's edge, in Å³", "methods_and_checks": ["Plane-wave PAW DFT, from supercells' stresses, with each method on its own lattice. Against measurements, and as a share of their mean size, HSE06 missed the volumes of 12 dopants in Si, Ge, GaAs and diamond by 20% on average, the pressure shifts of 16 levels in Si, Ge, GaAs and InP by 19%, and the traceless dipoles of 6 defects in Si and diamond by 26%, with every clear sign right. Most of those levels' shifts are largely the band's own. No other host was checked, and so no oxide or nitride."], "members": [{"member": "3C-SiC", "HSE06": 8.6, "DD-r²SCAN": 8.9, "r²SCAN": 8.9}, {"member": "4H-SiC", "HSE06": 10.3, "DD-r²SCAN": 10.5, "r²SCAN": 10.6}, {"member": "diamond", "HSE06": 9.2, "DD-r²SCAN": 9.3, "r²SCAN": 9.5}], "agreement": {"margin": 0.7, "all methods": {"on_each_member's_sign": {"agree": 3, "disagree": 0}, "on_each_pair's_order": {"agree": 2, "disagree": 0, "too_close_to_tell": 1}}, "DD-r²SCAN against HSE06": {"on_each_member's_sign": {"agree": 3, "disagree": 0}, "on_each_pair's_order": {"agree": 2, "disagree": 0, "too_close_to_tell": 1}, "mean_difference": 0.2, "mean_absolute_difference_as_percent_of_the_mean_size": 2.1, "mean_absolute_difference_in_changes_between_members_as_percent_of_their_mean_size": 11.8}, "r²SCAN against HSE06": {"on_each_member's_sign": {"agree": 3, "disagree": 0}, "on_each_pair's_order": {"agree": 2, "disagree": 0, "too_close_to_tell": 1}, "mean_difference": 0.3, "mean_absolute_difference_as_percent_of_the_mean_size": 3.2, "mean_absolute_difference_in_changes_between_members_as_percent_of_their_mean_size": 0.0}}}]}